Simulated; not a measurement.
{"formula": "Zr6O", "space_group": "P-31c", "property": "Bader charges", "method": {"name": "r²SCAN, with Bader's analysis of the density", "program": "our DFT code", "known_error": "In our tests on over 100 crystals, our DFT code's and VASP's mean charges of an element differed by 0.01 e in the median, and by about 0.3 e at most, in perchlorates, where our DFT code's match a calculation with all the electrons."}, "notes": ["A Bader charge is not an oxidation state: in a salt it's usually smaller, and in an alloy it also counts how the atoms share the space.", "Our own script averages the atoms' charges, and gives any maximum of the density on a bond between two like atoms of a non-metal or metalloid to those atoms.", "Electrons between the atoms, as in an electride, count as an atom's unless the density has a maximum there."], "structure": {"cell": {"a": 5.648, "c": 10.356}, "sites": [["Zr", "12i", 0.005, 0.3372, 0.1222], ["O", "2c", "1/3", "2/3", 0.25]], "relaxed_in": "r²SCAN", "starting_structure": "a guess, made by putting other elements into another crystal's structure, and relaxing or resizing it with learned potentials"}, "values": {"mean_charges_e": {"Zr": 0.25, "O": -1.5}, "mean_basin_volumes_Å3": {"Zr": 22.1, "O": 10.4}}, "ground_state": {"method": "r²SCAN", "program": "our DFT code", "energy_above_hull_meV_per_atom": 0, "magnetic_order": "none"}, "notes_on_the_results": {"notes": ["The remaining notes are on the crystal's structure and ground state.", "An estimate puts this formula's other structure higher. It rests on a stored DFT result in VASP's r²SCAN, shifted by a fit to the scale of our DFT code's r²SCAN. Only the shift depends on a structure that a learned potential relaxed."]}, "run_times": {"this_property": ["Our DFT code, r²SCAN single point with Bader charges (14 atoms, 405 k-points): 22 s on 16 vCPUs (AMD EPYC)."]}}